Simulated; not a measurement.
{"formula": "Hf2AgZn", "space_group": "P4mm", "property": "plasma frequency and Fermi velocity", "method": {"name": "r²SCAN", "program": "The DFT code and BoltzTraP2 26.3.1", "known_error": "In our tests on 28 metals, its plasma frequencies missed the measured ones by 13% in the median and were mostly too high, most of all in the magnets Fe and FeSn, at 1.7 and 2.6 times the measured."}, "notes": ["BoltzTraP2 interpolated the bands from 616 irreducible k-points. The sums over the Fermi surface are at 300 K, without spin–orbit coupling. The plasma frequency is Drude's, unscreened. All electrons are taken to have one mean free path λ, which isn't calculated. Correlations that make electrons heavier are left out."], "caution": "The crystal's structure or ground state is in some doubt; see the notes after the results.", "values": {"plasma_frequency_eV": 3.67, "rms_fermi_velocity_1e5_m_per_s": 5.63, "resistivity_times_mean_free_path_1e-16_ohm_m2": 21.6, "lowest_plasma_frequency_eV": 3.3, "highest_plasma_frequency_eV": 3.85, "resistivity_times_mean_free_path_along_best_axis_1e-16_ohm_m2": 19.2, "resistivity_times_mean_free_path_along_worst_axis_1e-16_ohm_m2": 28.9}, "structure": {"cell": {"a": 3.144, "c": 7.624}, "sites": [["Hf", "1a", 0, 0, 0], ["Hf", "1b", 0.5, 0.5, 0.276], ["Ag", "1a", 0, 0, 0.5463], ["Zn", "1b", 0.5, 0.5, 0.7452]], "relaxed_in": "r²SCAN", "starting_structure": "a guess, made by putting other elements into a known structure and scaling its cell"}, "ground_state": {"method": "r²SCAN", "program": "dft", "energy_above_hull_meV_per_atom": 43, "magnetic_order": "none"}, "notes_on_the_results": {"notes": ["The plasma frequency is 3.85 eV in the ab plane and 3.30 along c, with a root mean square of 3.67. On their own k-mesh, these sums have 0.31 states per eV and atom at the Fermi level.", "The resistivity times λ is 19.2 × 10⁻¹⁶ Ω m² in the ab plane and 28.9 along c, with a harmonic mean of 21.6.", "The remaining notes are on the crystal's structure and ground state.", "The crystal's relaxation moved far from the starting structure."]}, "run_times": {"this_property": ["r²SCAN single point with band energies, 5 runs (4 atoms, 588 k-points): from 16 s (bands at 105 k-points) to 28 s (bands at 320 k-points) on 4 vCPUs (AMD EPYC), summing to 1.9 min.", "BoltzTraP2, band interpolation and Boltzmann transport, 3 runs (4 atoms, 3 bands): from 6 s (252 irreducible k-points) to 9 s (616 irreducible k-points) on 4 vCPUs (AMD EPYC), summing to 22 s.", "Together these used 9.1 vCPU-minutes."]}}